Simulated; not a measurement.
{"series": "The cleavage of hcp crystals on (0 0 0 1), with V on their sites, 1 in 4 cells", "what_changes": "the crystal", "about": "These values are gathered from the members' own records, and the series may have further members that aren't given here. A pair of members is compared in the methods that have both. The methods disagree on it if two put it in opposite orders, each by more than any stated margin, and it's otherwise too close to tell if one is within that margin. Signs are counted likewise. A percentage is null where the mean size is within the margin. Agreement between methods doesn't show that they're right.", "quantities": [{"quantity": "the change in the relaxed work of separation, in eV for each guest", "methods_and_checks": [{"for": ["Co"], "about": "The work of separation is the energy to part the crystal at a cut, per unit area, and so is the sum of the two new faces' energies. The rigid one moves the two sides apart with no atom relaxed, and the traction is its slope with the opening. The relaxed work's change for each guest is the guest's energy on the new face less that in the crystal, which is the segregation energy in Rice and Wang's theory of embrittlement. A negative one weakens the crystal. The number of guests is fixed, as in a fast fracture, and every cell is neutral. PBEsol relaxed a member in VASP 6.6.1 (a patched build), and any other functional is a single point on its structures, strained to its own lattice but for HSE06 and r²SCAN+rVV10. On the cases calculated so far, the main method missed its check against published measurements, most of them taken from abstracts or at second hand: against solutes' measured enthalpies of segregation to elements' surfaces, the sign was right in 63 of 69. The size was off by 85% (0.33 eV) at the median of 30, and typically 1.7 times the measured one, and the order was right in 87% of the pairs whose measurements differ by over 30%."}, {"for": ["Ru"], "about": "The work of separation is the energy to part the crystal at a cut, per unit area, and so is the sum of the two new faces' energies. The rigid one moves the two sides apart with no atom relaxed, and the traction is its slope with the opening. The relaxed work's change for each guest is the guest's energy on the new face less that in the crystal, which is the segregation energy in Rice and Wang's theory of embrittlement. A negative one weakens the crystal. The number of guests is fixed, as in a fast fracture, and every cell is neutral. r²SCAN relaxed a member in VASP 6.6.1 (a patched build), and any other functional is a single point on its structures, strained to its own lattice but for HSE06 and r²SCAN+rVV10. On the cases calculated so far, the main method missed its check against published measurements, most of them taken from abstracts or at second hand: against solutes' measured enthalpies of segregation to elements' surfaces, the sign was right in 63 of 69. The size was off by 85% (0.33 eV) at the median of 30, and typically 1.7 times the measured one, and the order was right in 87% of the pairs whose measurements differ by over 30%."}], "members": [{"member": "Co", "PBEsol": 0.22, "r2SCAN": 0.03, "RPBE": 0.17, "r2SCAN+rVV10": 0.02}, {"member": "Ru", "note": "From either of two starts, a single point for PBEsol's value kept under half the moments of the state that it repeats, so it may be another magnetic state's. From either of two starts, a single point for RPBE's value kept under half the moments of the state that it repeats, so it may be another magnetic state's. r²SCAN gave the host's atoms at the faces moments of up to 0.32 μB, though the crystal isn't a magnet. It tends to overstate metals' magnetism.", "r2SCAN": 0.07, "PBEsol": 0.04, "RPBE": 0.09, "r2SCAN+rVV10": 0.05}], "agreement": {"margin": 0.03, "all methods": {"on_each_member's_sign": {"agree": 1, "disagree": 0, "too_close_to_tell": 1}, "on_each_pair's_order": {"agree": 0, "disagree": 1}}, "r2SCAN against PBEsol": {"on_each_member's_sign": {"agree": 1, "disagree": 0, "too_close_to_tell": 1}, "on_each_pair's_order": {"agree": 0, "disagree": 1}, "mean_difference": -0.08, "mean_absolute_difference_as_percent_of_the_mean_size": 84.6, "mean_absolute_difference_in_changes_between_members_as_percent_of_their_mean_size": 122.2}, "RPBE against PBEsol": {"on_each_member's_sign": {"agree": 2, "disagree": 0}, "on_each_pair's_order": {"agree": 1, "disagree": 0}, "mean_difference": 0.0, "mean_absolute_difference_as_percent_of_the_mean_size": 38.5, "mean_absolute_difference_in_changes_between_members_as_percent_of_their_mean_size": 55.6}, "r2SCAN+rVV10 against PBEsol": {"on_each_member's_sign": {"agree": 1, "disagree": 0, "too_close_to_tell": 1}, "on_each_pair's_order": {"agree": 0, "disagree": 0, "too_close_to_tell": 1}, "mean_difference": -0.095, "mean_absolute_difference_as_percent_of_the_mean_size": 80.8, "mean_absolute_difference_in_changes_between_members_as_percent_of_their_mean_size": 116.7}}}, {"quantity": "the change in the peak of the rigid traction, in per cent", "methods_and_checks": [{"for": ["Co"], "about": "The work of separation is the energy to part the crystal at a cut, per unit area, and so is the sum of the two new faces' energies. The rigid one moves the two sides apart with no atom relaxed, and the traction is its slope with the opening. The relaxed work's change for each guest is the guest's energy on the new face less that in the crystal, which is the segregation energy in Rice and Wang's theory of embrittlement. A negative one weakens the crystal. The number of guests is fixed, as in a fast fracture, and every cell is neutral. PBEsol relaxed a member in VASP 6.6.1 (a patched build), and any other functional is a single point on its structures, strained to its own lattice but for HSE06 and r²SCAN+rVV10. On the cases calculated so far, the main method missed its check against published measurements, most of them taken from abstracts or at second hand: against solutes' measured enthalpies of segregation to elements' surfaces, the sign was right in 63 of 69. The size was off by 85% (0.33 eV) at the median of 30, and typically 1.7 times the measured one, and the order was right in 87% of the pairs whose measurements differ by over 30%."}, {"for": ["Ru"], "about": "The work of separation is the energy to part the crystal at a cut, per unit area, and so is the sum of the two new faces' energies. The rigid one moves the two sides apart with no atom relaxed, and the traction is its slope with the opening. The relaxed work's change for each guest is the guest's energy on the new face less that in the crystal, which is the segregation energy in Rice and Wang's theory of embrittlement. A negative one weakens the crystal. The number of guests is fixed, as in a fast fracture, and every cell is neutral. r²SCAN relaxed a member in VASP 6.6.1 (a patched build), and any other functional is a single point on its structures, strained to its own lattice but for HSE06 and r²SCAN+rVV10. On the cases calculated so far, the main method missed its check against published measurements, most of them taken from abstracts or at second hand: against solutes' measured enthalpies of segregation to elements' surfaces, the sign was right in 63 of 69. The size was off by 85% (0.33 eV) at the median of 30, and typically 1.7 times the measured one, and the order was right in 87% of the pairs whose measurements differ by over 30%."}], "members": [{"member": "Co", "PBEsol": 0.7, "r2SCAN": -3.9, "RPBE": 0.4, "r2SCAN+rVV10": -3.8}, {"member": "Ru", "note": "From either of two starts, a single point for PBEsol's value kept under half the moments of the state that it repeats, so it may be another magnetic state's. From either of two starts, a single point for RPBE's value kept under half the moments of the state that it repeats, so it may be another magnetic state's. r²SCAN gave the host's atoms at the faces moments of up to 0.32 μB, though the crystal isn't a magnet. It tends to overstate metals' magnetism.", "r2SCAN": 0.3, "PBEsol": -0.4, "RPBE": -0.2, "r2SCAN+rVV10": 0.1}], "agreement": {"margin": 1.0, "all methods": {"on_each_member's_sign": {"agree": 0, "disagree": 0, "too_close_to_tell": 2}, "on_each_pair's_order": {"agree": 0, "disagree": 1}}, "r2SCAN against PBEsol": {"on_each_member's_sign": {"agree": 0, "disagree": 0, "too_close_to_tell": 2}, "on_each_pair's_order": {"agree": 0, "disagree": 1}, "mean_difference": -1.95, "mean_absolute_difference_as_percent_of_the_mean_size": null, "mean_absolute_difference_in_changes_between_members_as_percent_of_their_mean_size": 481.8}, "RPBE against PBEsol": {"on_each_member's_sign": {"agree": 0, "disagree": 0, "too_close_to_tell": 2}, "on_each_pair's_order": {"agree": 0, "disagree": 0, "too_close_to_tell": 1}, "mean_difference": -0.05, "mean_absolute_difference_as_percent_of_the_mean_size": null, "mean_absolute_difference_in_changes_between_members_as_percent_of_their_mean_size": 45.5}, "r2SCAN+rVV10 against PBEsol": {"on_each_member's_sign": {"agree": 0, "disagree": 0, "too_close_to_tell": 2}, "on_each_pair's_order": {"agree": 0, "disagree": 1}, "mean_difference": -2.0, "mean_absolute_difference_as_percent_of_the_mean_size": null, "mean_absolute_difference_in_changes_between_members_as_percent_of_their_mean_size": 454.5}}}]}